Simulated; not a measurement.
{"series": "Adsorption of SiMe3Cl on β-Si₃N₄(0001), beyond DFT", "what_changes": "how the surface is ended", "about": "These values are gathered from the members' own records, and the series may have further members that aren't given here. A pair of members is compared in the methods that have both. The methods disagree on it if two put it in opposite orders, each by more than any stated margin, and it's otherwise too close to tell if one is within that margin. Signs are counted likewise. A percentage is null where the mean size is within the margin. Agreement between methods doesn't show that they're right.", "quantities": [{"quantity": "adsorption energy, in eV", "methods_and_checks": ["Plane-wave PAW DFT, with one adsorbate in a periodic slab's cell. A learned potential proposed the poses, r²SCAN+rVV10 relaxed the best, and the other functionals took its lowest structure, which they relaxed again on metals and left as it was elsewhere, so another form may be lower in them. Each value is for the lowest structure found in which the adsorbate stays whole, counted from the clean slab and the free adsorbate, and is negative for binding. A member that reacted in every start, or in effect in its lowest structure, is missing. Reactions weren't searched for and no barrier was calculated, so a member with no remark on a lower product may be only metastable too. Members can also differ in their cell, as each one's coverage shows, and unlike surfaces in their slab's thickness and in how fully they're ended. The methods beyond DFT are single points on r²SCAN+rVV10's structures. The RPA takes the whole slab and PBEsol's orbitals, and rSE adds renormalised single excitations. A CCSD(T)-corrected value is RPA+rSE's on the slab, or failing that r²SCAN+rVV10's, plus CCSD(T)'s difference from it on a capped cluster."], "members": [{"member": "bare β-Si₃N₄(0001)", "note": "0.7 per nm²; Cl bonded to the surface's Si at 2.28 Å; counted from a metastable form of the clean slab; the search also met a lower product of a reaction, at -4.72 eV in r²SCAN+rVV10; in r²SCAN+rVV10 its class is unchecked against measurements; in CCSD(T) its class is unchecked against measurements", "CCSD(T)-corrected": -1.07, "RPA+rSE": -1.06, "RPA": -0.94, "r²SCAN+rVV10": -1.15, "rev-vdW-DF2": -1.04, "RPBE-D3": -0.96, "HSE06-D3": -1.32, "ωB97M-V": -1.21}, {"member": "β-Si₃N₄(0001) with 6.0 F and 6.0 NH per nm²", "note": "0.7 per nm²; no bond to the surface; in r²SCAN+rVV10 its class is unchecked against measurements; in CCSD(T) its class is unchecked against measurements", "CCSD(T)-corrected": -0.39, "RPA+rSE": -0.42, "RPA": -0.32, "r²SCAN+rVV10": -0.46, "rev-vdW-DF2": -0.39, "RPBE-D3": -0.42, "HSE06-D3": -0.51, "ωB97M-V": -0.49}, {"member": "β-Si₃N₄(0001) with 6.0 NH₂ and 6.0 NH per nm²", "note": "0.7 per nm²; no bond to the surface; in r²SCAN+rVV10 its class is unchecked against measurements; in CCSD(T) its class is unchecked against measurements", "CCSD(T)-corrected": -0.38, "RPA+rSE": -0.4, "RPA": -0.31, "r²SCAN+rVV10": -0.44, "rev-vdW-DF2": -0.4, "RPBE-D3": -0.47, "HSE06-D3": -0.52, "ωB97M-V": -0.47}, {"member": "β-Si₃N₄(0001) with 6.0 OH and 6.0 NH per nm²", "note": "0.7 per nm²; hydrogen-bonded; counted from a metastable form of the clean slab; in r²SCAN+rVV10 its class is unchecked against measurements; in CCSD(T) its class is unchecked against measurements", "CCSD(T)-corrected": -0.38, "RPA+rSE": -0.4, "RPA": -0.32, "r²SCAN+rVV10": -0.46, "rev-vdW-DF2": -0.4, "RPBE-D3": -0.41, "HSE06-D3": -0.51, "ωB97M-V": -0.51}], "agreement": {"margin": 0.05, "all methods": {"on_each_member's_sign": {"agree": 4, "disagree": 0}, "on_each_pair's_order": {"agree": 3, "disagree": 0, "too_close_to_tell": 3}}, "RPA+rSE against CCSD(T)-corrected": {"on_each_member's_sign": {"agree": 4, "disagree": 0}, "on_each_pair's_order": {"agree": 3, "disagree": 0, "too_close_to_tell": 3}, "mean_difference": -0.015, "mean_absolute_difference_as_percent_of_the_mean_size": 3.6, "mean_absolute_difference_in_changes_between_members_as_percent_of_their_mean_size": 5.8}, "RPA against CCSD(T)-corrected": {"on_each_member's_sign": {"agree": 4, "disagree": 0}, "on_each_pair's_order": {"agree": 3, "disagree": 0, "too_close_to_tell": 3}, "mean_difference": 0.0825, "mean_absolute_difference_as_percent_of_the_mean_size": 14.9, "mean_absolute_difference_in_changes_between_members_as_percent_of_their_mean_size": 10.1}, "r²SCAN+rVV10 against CCSD(T)-corrected": {"on_each_member's_sign": {"agree": 4, "disagree": 0}, "on_each_pair's_order": {"agree": 3, "disagree": 0, "too_close_to_tell": 3}, "mean_difference": -0.0725, "mean_absolute_difference_as_percent_of_the_mean_size": 13.1, "mean_absolute_difference_in_changes_between_members_as_percent_of_their_mean_size": 3.4}, "rev-vdW-DF2 against CCSD(T)-corrected": {"on_each_member's_sign": {"agree": 4, "disagree": 0}, "on_each_pair's_order": {"agree": 3, "disagree": 0, "too_close_to_tell": 3}, "mean_difference": -0.0025, "mean_absolute_difference_as_percent_of_the_mean_size": 3.2, "mean_absolute_difference_in_changes_between_members_as_percent_of_their_mean_size": 8.2}, "RPBE-D3 against CCSD(T)-corrected": {"on_each_member's_sign": {"agree": 4, "disagree": 0}, "on_each_pair's_order": {"agree": 3, "disagree": 0, "too_close_to_tell": 3}, "mean_difference": -0.01, "mean_absolute_difference_as_percent_of_the_mean_size": 11.7, "mean_absolute_difference_in_changes_between_members_as_percent_of_their_mean_size": 28.8}, "HSE06-D3 against CCSD(T)-corrected": {"on_each_member's_sign": {"agree": 4, "disagree": 0}, "on_each_pair's_order": {"agree": 3, "disagree": 0, "too_close_to_tell": 3}, "mean_difference": -0.16, "mean_absolute_difference_as_percent_of_the_mean_size": 28.8, "mean_absolute_difference_in_changes_between_members_as_percent_of_their_mean_size": 19.2}, "ωB97M-V against CCSD(T)-corrected": {"on_each_member's_sign": {"agree": 4, "disagree": 0}, "on_each_pair's_order": {"agree": 3, "disagree": 0, "too_close_to_tell": 3}, "mean_difference": -0.115, "mean_absolute_difference_as_percent_of_the_mean_size": 20.7, "mean_absolute_difference_in_changes_between_members_as_percent_of_their_mean_size": 8.7}}}]}